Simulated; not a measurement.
{"series": "Ordered monolayers: R = benzyl; bare Co(0001); 3.17 molecules per nm²", "what_changes": "the head", "about": "These values are gathered from the members' own records, and the series may have further members that aren't given here. A pair of members is compared in the methods that have both. The methods disagree on it if two put it in opposite orders, each by more than any stated margin, and it's otherwise too close to tell if one is within that margin. Signs are counted likewise. A percentage is null where the mean size is within the margin. Agreement between methods doesn't show that they're right.", "quantities": [{"quantity": "the energy of the equation, per molecule, in eV", "methods_and_checks": ["Plane-wave PAW DFT in VASP 6.6.1, at 0 K with no vibrations. rev-vdW-DF2 relaxed the structures, and r²SCAN+rVV10, optB88-vdW and BEEF-vdW are single points on those. These calculations missed our marks against measured monolayers, as their changes of work function are off by 69 to 87%, mostly too negative, and their energies are unchecked. A second, harder search of 55 random layers found a packing over 0.1 eV lower for 3 of them, by up to 0.3 eV (16%). It moved their changes of work function, which depend strongly on the packing, by about 0.14 eV (12%) on average, and by up to 1.6 eV."], "members": [{"member": "R–COOH → RCOO* + ½ H₂", "note": "A ring has leant over, and binds the metal through its own carbons, so its values are unlike an upright layer's, which in BEEF-vdW is often the lower.", "rev-vdW-DF2": -1.97, "r²SCAN+rVV10": -1.95, "optB88-vdW": -2.03, "BEEF-vdW": -0.94}, {"member": "R–PO(OH)₂ → RPO₃H* + ½ H₂", "note": "A ring has leant over, and binds the metal through its own carbons, so its values are unlike an upright layer's, which in BEEF-vdW is often the lower.", "rev-vdW-DF2": -2.27, "r²SCAN+rVV10": -2.39, "optB88-vdW": -2.32, "BEEF-vdW": -0.98}], "agreement": {"margin": 0.1, "all methods": {"on_each_member's_sign": {"agree": 2, "disagree": 0}, "on_each_pair's_order": {"agree": 0, "disagree": 0, "too_close_to_tell": 1}}, "r²SCAN+rVV10 against rev-vdW-DF2": {"on_each_member's_sign": {"agree": 2, "disagree": 0}, "on_each_pair's_order": {"agree": 1, "disagree": 0}, "mean_difference": -0.05, "mean_absolute_difference_as_percent_of_the_mean_size": 3.3, "mean_absolute_difference_in_changes_between_members_as_percent_of_their_mean_size": 46.7}, "optB88-vdW against rev-vdW-DF2": {"on_each_member's_sign": {"agree": 2, "disagree": 0}, "on_each_pair's_order": {"agree": 1, "disagree": 0}, "mean_difference": -0.055, "mean_absolute_difference_as_percent_of_the_mean_size": 2.6, "mean_absolute_difference_in_changes_between_members_as_percent_of_their_mean_size": 3.3}, "BEEF-vdW against rev-vdW-DF2": {"on_each_member's_sign": {"agree": 2, "disagree": 0}, "on_each_pair's_order": {"agree": 0, "disagree": 0, "too_close_to_tell": 1}, "mean_difference": 1.16, "mean_absolute_difference_as_percent_of_the_mean_size": 54.7, "mean_absolute_difference_in_changes_between_members_as_percent_of_their_mean_size": 86.7}}}, {"quantity": "the change of work function, in eV", "methods_and_checks": ["Plane-wave PAW DFT in VASP 6.6.1, at 0 K with no vibrations. rev-vdW-DF2 relaxed the structures, and r²SCAN+rVV10, optB88-vdW and BEEF-vdW are single points on those. These calculations missed our marks against measured monolayers, as their changes of work function are off by 69 to 87%, mostly too negative, and their energies are unchecked. A second, harder search of 55 random layers found a packing over 0.1 eV lower for 3 of them, by up to 0.3 eV (16%). It moved their changes of work function, which depend strongly on the packing, by about 0.14 eV (12%) on average, and by up to 1.6 eV."], "members": [{"member": "R–COOH → RCOO* + ½ H₂", "note": "A ring has leant over, and binds the metal through its own carbons, so its values are unlike an upright layer's, which in BEEF-vdW is often the lower.", "rev-vdW-DF2": -0.96, "r²SCAN+rVV10": -1.03, "optB88-vdW": -0.93, "BEEF-vdW": -0.77}, {"member": "R–PO(OH)₂ → RPO₃H* + ½ H₂", "note": "A ring has leant over, and binds the metal through its own carbons, so its values are unlike an upright layer's, which in BEEF-vdW is often the lower.", "rev-vdW-DF2": -0.59, "r²SCAN+rVV10": -0.67, "optB88-vdW": -0.53, "BEEF-vdW": -0.4}], "agreement": {"margin": 0.3, "all methods": {"on_each_member's_sign": {"agree": 2, "disagree": 0}, "on_each_pair's_order": {"agree": 1, "disagree": 0}}, "r²SCAN+rVV10 against rev-vdW-DF2": {"on_each_member's_sign": {"agree": 2, "disagree": 0}, "on_each_pair's_order": {"agree": 1, "disagree": 0}, "mean_difference": -0.075, "mean_absolute_difference_as_percent_of_the_mean_size": 9.7, "mean_absolute_difference_in_changes_between_members_as_percent_of_their_mean_size": 2.7}, "optB88-vdW against rev-vdW-DF2": {"on_each_member's_sign": {"agree": 2, "disagree": 0}, "on_each_pair's_order": {"agree": 1, "disagree": 0}, "mean_difference": 0.045, "mean_absolute_difference_as_percent_of_the_mean_size": 5.8, "mean_absolute_difference_in_changes_between_members_as_percent_of_their_mean_size": 8.1}, "BEEF-vdW against rev-vdW-DF2": {"on_each_member's_sign": {"agree": 2, "disagree": 0}, "on_each_pair's_order": {"agree": 1, "disagree": 0}, "mean_difference": 0.19, "mean_absolute_difference_as_percent_of_the_mean_size": 24.5, "mean_absolute_difference_in_changes_between_members_as_percent_of_their_mean_size": 0.0}}}]}